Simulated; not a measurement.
{"series": "Clusters of 2 atoms on bare bixbyite In₂O₃(111)", "what_changes": "the metal", "about": "These values are gathered from the members' own records, and the series may have further members that aren't given here. A pair of members is compared in the methods that have both. The methods disagree on it if two put it in opposite orders, each by more than any stated margin, and it's otherwise too close to tell if one is within that margin. Signs are counted likewise. A percentage is null where the mean size is within the margin. Agreement between methods doesn't show that they're right.", "quantities": [{"quantity": "binding per atom, against lone adatoms, in eV", "methods_and_checks": ["Slab DFT in our DFT code, on the lowest flat and heaped clusters that a search with learned potentials and DFT found. Each semilocal method relaxed those, and any hybrid's or VASP's values are single points. A positive binding is a gain. One that breaks or much stretches a bond of the slab counts as reacted, and is used only where no other was found, or where most clusters react. A cluster is heaped if an atom sits on top of others, or stands over 1.2 Å above one and clearly further from the slab, so an upright one counts. Any other is called flat, and can be tilted, puckered or even three-dimensional. Either may be a saddle. This method missed our own marks against measurements. In r²SCAN+rVV10, dimers' binding on metals had a median error of 47% (0.09 eV; always guessing the measured median gives 34%), too strong in 6 of 14, with the right sign in 10 of 11 changes over 0.1 eV. Lone atoms' binding, nearly all on metals, had a median error of 26% (0.53 eV; always guessing the measured median gives 15%), too strong in 21 of 26, with the right sign in 48 of 62 changes over 0.1 eV. Whether the flat cluster of six is the lower gave the observed wetting in 50 of 59 pairs, and wrongly said 'wets' in 9 and 'does not wet' in 0, while guessing that metals alone are wetted gets 50. No nitride, silica or passivated face was among these. The search can miss a form's lowest cluster, and the slab, its mesh or a sheet's cell can be too small. A search of twice the effort from another seed, on 25 random pairs whose surface mostly stays intact, ended over 0.1 eV lower for 8 of 129 structures and as much higher for 1 (by at most 1.2 eV, or 11% of that one's binding against free atoms). It found 6 forms that the first hadn't, and missed 3. With a denser mesh (and a metal one layer thicker) or a wider sheet, the binding per atom of 12 clusters of four against free atoms moved by at most 0.09 eV (2%). Heaped less flat moved by at most 0.11 eV (10% of its mean size), but for one case whose new search missed the lowest heap, by 2.0 eV."], "members": [{"member": "Co", "note": "The cluster that the energies use lies wholly beneath the slab's top layer, so they say nothing of how the metal binds to this surface or wets it. The surface reacts, and a lower structure may well have been missed.", "r²SCAN+rVV10": -0.17, "PBEsol": 0.2, "rev-vdW-DF2": -0.07, "HSE06+D3(BJ)": -0.5}, {"member": "Cu", "note": "Its own record lists doubts.", "r²SCAN+rVV10": -0.13, "PBEsol": -0.34, "rev-vdW-DF2": -0.28, "HSE06+D3(BJ)": -0.04}, {"member": "Mo", "note": "The cluster that the energies use lies wholly beneath the slab's top layer, so they say nothing of how the metal binds to this surface or wets it. The surface reacts, and a lower structure may well have been missed.", "r²SCAN+rVV10": -0.64, "PBEsol": -1.22, "rev-vdW-DF2": -1.16, "HSE06+D3(BJ)": -0.42}, {"member": "Rh", "note": "The cluster that the energies use lies wholly beneath the slab's top layer, so they say nothing of how the metal binds to this surface or wets it. The surface reacts, and a lower structure may well have been missed.", "r²SCAN+rVV10": -0.92, "PBEsol": -0.94, "rev-vdW-DF2": -0.88}, {"member": "W", "note": "The surface reacts, and a lower structure may well have been missed.", "r²SCAN+rVV10": -1.04, "PBEsol": -0.94, "rev-vdW-DF2": -0.86, "HSE06+D3(BJ)": -0.78}], "agreement": {"margin": 0.04, "all methods": {"on_each_member's_sign": {"agree": 3, "disagree": 1, "too_close_to_tell": 1}, "on_each_pair's_order": {"agree": 5, "disagree": 4, "too_close_to_tell": 1}}, "PBEsol against r²SCAN+rVV10": {"on_each_member's_sign": {"agree": 4, "disagree": 1}, "on_each_pair's_order": {"agree": 6, "disagree": 2, "too_close_to_tell": 2}, "mean_difference": -0.068, "mean_absolute_difference_as_percent_of_the_mean_size": 44.1, "mean_absolute_difference_in_changes_between_members_as_percent_of_their_mean_size": 86.0}, "rev-vdW-DF2 against r²SCAN+rVV10": {"on_each_member's_sign": {"agree": 5, "disagree": 0}, "on_each_pair's_order": {"agree": 6, "disagree": 2, "too_close_to_tell": 2}, "mean_difference": -0.07, "mean_absolute_difference_as_percent_of_the_mean_size": 34.1, "mean_absolute_difference_in_changes_between_members_as_percent_of_their_mean_size": 64.2}, "HSE06+D3(BJ) against r²SCAN+rVV10": {"on_each_member's_sign": {"agree": 3, "disagree": 0, "too_close_to_tell": 1}, "on_each_pair's_order": {"agree": 4, "disagree": 1, "too_close_to_tell": 1}, "mean_difference": 0.06, "mean_absolute_difference_as_percent_of_the_mean_size": 45.5, "mean_absolute_difference_in_changes_between_members_as_percent_of_their_mean_size": 59.4}}}, {"quantity": "energy per atom over the bulk metal, in eV", "methods_and_checks": ["Slab DFT in our DFT code, on the lowest flat and heaped clusters that a search with learned potentials and DFT found. Each semilocal method relaxed those, and any hybrid's or VASP's values are single points. A positive binding is a gain. One that breaks or much stretches a bond of the slab counts as reacted, and is used only where no other was found, or where most clusters react. A cluster is heaped if an atom sits on top of others, or stands over 1.2 Å above one and clearly further from the slab, so an upright one counts. Any other is called flat, and can be tilted, puckered or even three-dimensional. Either may be a saddle. This method missed our own marks against measurements. In r²SCAN+rVV10, dimers' binding on metals had a median error of 47% (0.09 eV; always guessing the measured median gives 34%), too strong in 6 of 14, with the right sign in 10 of 11 changes over 0.1 eV. Lone atoms' binding, nearly all on metals, had a median error of 26% (0.53 eV; always guessing the measured median gives 15%), too strong in 21 of 26, with the right sign in 48 of 62 changes over 0.1 eV. Whether the flat cluster of six is the lower gave the observed wetting in 50 of 59 pairs, and wrongly said 'wets' in 9 and 'does not wet' in 0, while guessing that metals alone are wetted gets 50. No nitride, silica or passivated face was among these. The search can miss a form's lowest cluster, and the slab, its mesh or a sheet's cell can be too small. A search of twice the effort from another seed, on 25 random pairs whose surface mostly stays intact, ended over 0.1 eV lower for 8 of 129 structures and as much higher for 1 (by at most 1.2 eV, or 11% of that one's binding against free atoms). It found 6 forms that the first hadn't, and missed 3. With a denser mesh (and a metal one layer thicker) or a wider sheet, the binding per atom of 12 clusters of four against free atoms moved by at most 0.09 eV (2%). Heaped less flat moved by at most 0.11 eV (10% of its mean size), but for one case whose new search missed the lowest heap, by 2.0 eV."], "members": [{"member": "Co", "note": "The cluster that the energies use lies wholly beneath the slab's top layer, so they say nothing of how the metal binds to this surface or wets it. The surface reacts, and a lower structure may well have been missed.", "r²SCAN+rVV10": 1.06, "PBEsol": 1.41, "rev-vdW-DF2": 1.17}, {"member": "Cu", "note": "Its own record lists doubts.", "r²SCAN+rVV10": 1.41, "PBEsol": 1.39, "rev-vdW-DF2": 1.19}, {"member": "Ir", "note": "The surface reacts, and a lower structure may well have been missed.", "r²SCAN+rVV10": 2.58, "PBEsol": 2.5, "rev-vdW-DF2": 2.43}, {"member": "Mo", "note": "The cluster that the energies use lies wholly beneath the slab's top layer, so they say nothing of how the metal binds to this surface or wets it. The surface reacts, and a lower structure may well have been missed.", "r²SCAN+rVV10": 0.27, "PBEsol": 0.26, "rev-vdW-DF2": -0.17}, {"member": "Rh", "note": "The cluster that the energies use lies wholly beneath the slab's top layer, so they say nothing of how the metal binds to this surface or wets it. The surface reacts, and a lower structure may well have been missed.", "r²SCAN+rVV10": 2.2, "PBEsol": 1.91, "rev-vdW-DF2": 1.52}, {"member": "Ru", "note": "The surface reacts, and a lower structure may well have been missed.", "r²SCAN+rVV10": 2.65, "PBEsol": 2.31, "rev-vdW-DF2": 2.29}, {"member": "W", "note": "The surface reacts, and a lower structure may well have been missed.", "r²SCAN+rVV10": 0.36, "PBEsol": -0.53, "rev-vdW-DF2": -1.16}], "agreement": {"margin": 0.04, "all methods": {"on_each_member's_sign": {"agree": 5, "disagree": 2}, "on_each_pair's_order": {"agree": 18, "disagree": 2, "too_close_to_tell": 1}}, "PBEsol against r²SCAN+rVV10": {"on_each_member's_sign": {"agree": 6, "disagree": 1}, "on_each_pair's_order": {"agree": 18, "disagree": 2, "too_close_to_tell": 1}, "mean_difference": -0.183, "mean_absolute_difference_as_percent_of_the_mean_size": 18.8, "mean_absolute_difference_in_changes_between_members_as_percent_of_their_mean_size": 36.6}, "rev-vdW-DF2 against r²SCAN+rVV10": {"on_each_member's_sign": {"agree": 5, "disagree": 2}, "on_each_pair's_order": {"agree": 18, "disagree": 2, "too_close_to_tell": 1}, "mean_difference": -0.466, "mean_absolute_difference_as_percent_of_the_mean_size": 33.0, "mean_absolute_difference_in_changes_between_members_as_percent_of_their_mean_size": 48.5}}}]}